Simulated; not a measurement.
{"material": "Fd-3m LaNi₂(100) on P-1 Nb₂Se₉(001)", "family": "metals on semiconductors and insulators", "design": {"substrate": "Nb2Se9", "film": "LaNi2", "fit": 1}, "method": "One abrupt interface between two stoichiometric slabs in vacuum, at 0 K, with the film strained to the substrate. Indices are on the axes of each space group's standard setting. Each crystal was relaxed beforehand in r²SCAN+rVV10 in VASP. The learned potential PET-MAD ranked its faces and endings, and with D3 chose the arrangement, and but for magnetic metals and some other magnets set the film's thinning and inner displacements and each slab's far face, which DFT holds as they are. r²SCAN+rVV10 in our DFT code (PAW, 480 eV, dipole correction) relaxed up to 6 Å on each side of the interface, and the same atoms of each slab alone, for up to three pairs of endings. The values are those of the pair with the highest work of separation less the cost of its two cuts, which is the potential's less what the bare slabs gain in DFT. Band edges are those of the unstrained bulk crystals in HSE06, plus any spin–orbit shift from r²SCAN in VASP, lined up by the atoms' potentials in each slab's middle, and followed to the interface along any field there.", "check_against_measurements": {"summary": "The barriers were compared with published measurements on 249 pairs, whatever face was measured and with a pair's two barriers related by its measured gap, and were 0.45 eV off for electrons and 0.53 for holes (root mean square), with the largest misses on wide gaps. Their differences between two substrates under one metal beat predicting none, though for electrons only narrowly without the gaps of over 5 eV, but those between two metals on one substrate didn't: they were 0.44 eV off against 0.38, though 70% of those measured at 0.2 eV or more had the right sign. The works were compared with those of 62 pairs, mostly from liquid drops on ceramics or glass and then raised by 28% (the median by which the solid metals' calculated surface energies exceed their liquids' measured surface tensions), and were 0.76 J/m² too high on average, most of all on nitrides, SiC and diamond, and their differences were worse than predicting none (1.04 against 0.54 J/m²). The dipole is unchecked. Where two metals' barriers were calculated to differ by 0.65 eV or more, the measured difference was typically a third of that, so a ranking of metals is the calculation's, and may not hold in real contacts. The 25 electron barriers that were calculated at 0.6 eV or less, with 1.5 eV or more for holes, were 0.5 eV too low on average. About a fifth of the library was added after this comparison: most of its magnets, ordered alloys and semimetals, every crystal of over 24 atoms, and those with Pr, Nd or a noble gas. Eleven electron barriers with those metals, seven of them Cr's, were then 0.77 eV off, or 0.43 without Cr on BN, which was 2.2 eV too low. Three more were stopped unfinished.", "properties": {"electron barrier": {"bar": "missed, with an error in a change of substrate of 0.63 eV, against a bar of 0.40 and 1.31 for predicting no change", "least_change_taken_as_resolved": "0.65 eV"}, "hole barrier": {"bar": "missed, with an error in a change of substrate of 0.80 eV, against a bar of 0.40 and 1.71 for predicting no change", "least_change_taken_as_resolved": "0.8 eV"}}, "failed": {"a barrier's change between two metals on one substrate": "an error of 0.44 eV, against a bar of 0.40 and 0.38 for predicting no change", "work of separation": "an error in a change of 1.04 J/m², against a bar of 0.45 and 0.54 for predicting no change"}}, "known_limit": "Against measurements of liquid metals on crystals with a gap, this method's works of separation did worse than predicting no change. They are those of ideal, clean faces, and can be many times the measured ones, above all on diamond, SiC and nitrides.", "warnings": ["Nothing tests how far the two crystals would react in time, or whether this interface could be grown. Other faces, endings or oxygen contents can give very different values."], "caution": "Some of these results are doubtful; see the notes after them.", "substrate": {"formula": "Nb2Se9", "space_group": "P-1", "lattice_lengths_A": [8.204, 8.385, 8.469], "face": "(001)", "cells_in_the_ending": 1, "outer_planes_before_relaxing": "Se₂, NbSe₂ at 2.3 Å (the cut goes through a plane of Se₄, and leaves it partly filled, with Se₂)", "on_the_relaxed_bare_face": "each element's outermost atom lies at a depth of 0.0 Å for Se and 2.1 Å for Nb", "hse06_gap_eV": 1.49, "r2scan_rvv10_gap_without_spin_orbit_coupling_eV": 0.92, "spin_orbit_coupling_included": true, "bare_ionisation_energy_eV": 6.04, "bare_electron_affinity_eV": 4.55}, "film": {"formula": "LaNi2", "space_group": "Fd-3m", "lattice_lengths_A": [7.277, 7.277, 7.277], "face": "(100)", "cells_in_the_ending": 1, "outer_planes_before_relaxing": "La, Ni at 0.9 Å, Ni₂ at 2.7 Å (the cut goes through a plane of Ni₂, and leaves it partly filled, with Ni)", "on_the_relaxed_bare_face": "each element's outermost atom lies at a depth of 0.0 Å for La and 0.6 Å for Ni", "note": "The lattice lengths are the unstrained crystal's, and the bare levels the strained film's.", "bare_work_function_eV": 2.79}, "fit": "5 cells of LaNi₂(100) on 2 of Nb₂Se₉(001), with [031] along [110], in 137.5 Å² and 237 atoms; the film is strained by +4.2% and −0.4% in the plane and −2.8% along its normal", "values": {"electron_barrier_eV": 0.38, "hole_barrier_eV": 1.11, "work_of_separation_J_per_m2": 2.98, "shortest_distance_across_A": 2.29, "interface_dipole_eV": -2.14}, "standard_errors": {"work_of_separation_J_per_m2": 0.05, "electron_barrier_eV": 0.1, "hole_barrier_eV": 0.1, "interface_dipole_eV": 0.2, "shortest_distance_across_A": 0.01}, "definitions": {"electron_barrier_eV": "The substrate's conduction edge less the Fermi level.", "hole_barrier_eV": "The Fermi level less the substrate's valence edge.", "work_of_separation_J_per_m2": "The energy to part the interface into two relaxed slabs, with the film still strained.", "shortest_distance_across_A": "The shortest distance between an atom of the substrate and one of the film.", "interface_dipole_eV": "How far joining raises the film's levels against the substrate's, from where a common vacuum level puts them.", "standard_errors": "Rough allowances for tied endings, a field in a slab, charge in r²SCAN's bands or a semimetal's gap on the k-mesh. They aren't statistical, and leave out the method's own error."}, "search": ["the learned potential PET-MAD, with D3's dispersion, relaxed 32 placings of 3 pairs of endings, and has a work of separation of 3.00 J/m² for this one", "Nb₂Se₉ ends, before relaxing and in one cell of its face, in Se₂, NbSe₂ at 2.3 Å (the cut goes through a plane of Se₄, and leaves it partly filled, with Se₂)", "LaNi₂ ends, before relaxing and in one cell of its face, in La, Ni at 0.9 Å, Ni₂ at 2.7 Å (the cut goes through a plane of Ni₂, and leaves it partly filled, with Ni)"], "other_endings": ["in the same DFT with LaNi₂ ending in Ni₂, La at 0.9 Å, Ni₂ at 1.8 Å, La at 2.7 Å, which ranks 0.08 J/m² behind: electron barrier 0.26 eV, hole barrier 1.22 eV, dipole −1.78 eV and work of separation 2.87 J/m², with a bare work function of 3.04 eV for LaNi₂ and Ni–Se nearest across (its joined cell's furthest atom, of Se, moved 3.92 Å; less sure, for a field in a slab, states deep in a bare slab's gap, a rearranged joined cell, a rearranged bare slab and the start of a reaction or of mixing)", "another pair of endings ties with the first, in this ranking or in the potential's alone, so its values could have come first"], "bonding": "shortest distance across 2.29 Å (Ni–Se, the film's atom first); contacts within 1.17 times their covalent radii and 0.7 Å of both atoms' shortest: Ni–Se 8.0 per nm² at 2.29–2.70 Å, Ni–Nb 1.5 per nm² at 2.36–2.67 Å, La–Se 10.2 per nm² at 2.91–3.24 Å", "structure": {"cell_A": [[7.875, 8.379, 0.0], [-8.532, 8.379, 0.0], [0.0, 0.0, 53.76]], "symbols": "Se Se Se Se Nb Se Se Se Nb Se Se Se Se Nb Se Se Se Se Se Nb Se Se Se Se Nb Se Se Se Se Se Nb Se Se Se Se Nb Se Se Se Se Se Nb Se Se Se Se Nb Se Se Se Se Se Nb Se Se Se Se Nb Se Se Se Nb Se Se Se Se Se Se Se Se Nb Se Se Se Nb Se Se Se Se Nb Se Se Se Se Se Nb Se Se Se Se Nb Se Se Se Se Se Nb Se Se Se Se Nb Se Se Se Se Se Nb Se Se Se Se Nb Se Se Se Se Se Nb Se Se Se Se Nb Se Se Se Nb Se Se Se Se La Ni Ni Ni La Ni Ni La Ni Ni La Ni Ni La Ni Ni La Ni Ni Ni La La Ni Ni Ni La Ni Ni La Ni Ni La Ni Ni La Ni Ni La Ni Ni Ni La La Ni Ni Ni La Ni Ni La Ni Ni La Ni Ni La Ni Ni La Ni Ni Ni La La Ni Ni Ni La Ni Ni La Ni Ni La Ni Ni La Ni Ni La Ni Ni Ni La La Ni Ni Ni La Ni Ni La Ni Ni La Ni Ni La Ni Ni La Ni Ni Ni La", "substrate_atoms": 132, "positions_from_the_learned_potential_A": [[-3.86, 12.46, 7.01], [-1.9, 11.23, 7.05], [1.27, 1.84, 9.09], [-4.36, 8.83, 8.93], [-3.46, 11.03, 9.05], [2.61, 3.65, 9.77], [-1.27, 10.49, 10.33], [1.62, 7.34, 11.26], [-5.66, 9.83, 11.24], [-3.37, 11.29, 11.6], [0.77, 2.37, 12.53], [3.61, 7.69, 12.4], [7.1, 7.56, 13.18], [-6.81, 8.52, 13.59], [-5.72, 10.86, 13.72], [-2.28, 8.78, 14.82], [1.56, 6.19, 15.01], [-3.43, 13.6, 15.04], [-1.4, 12.49, 15.13], [-1.35, 15.05, 15.78], [0.46, 0.72, 15.9], [2.6, 8.11, 15.92], [2.4, 3.19, 17.32], [-3.66, 10.59, 17.34], [-2.51, 13.01, 17.46], [6.08, 7.2, 18.1], [-0.09, 6.08, 18.19], [3.45, 5.12, 18.22], [-1.25, 10.9, 18.41], [-5.92, 8.7, 19.58], [-4.94, 11.15, 19.63], [-2.44, 12.14, 20.05], [1.4, 3.68, 20.78], [-3.96, 8.98, 20.79], [-0.45, 8.9, 21.52], [-6.15, 9.89, 21.94], [3.36, 3.96, 21.99], [-1.64, 10.15, 23.16], [2.19, 7.55, 23.35], [5.73, 6.58, 23.38], [-0.76, 13.85, 23.47], [-0.71, 16.41, 24.11], [1.1, 2.08, 24.23], [-4.97, 9.48, 24.25], [3.04, 4.55, 25.65], [-3.02, 11.95, 25.67], [-1.87, 14.37, 25.79], [-1.49, 8.56, 26.44], [0.54, 7.45, 26.53], [4.09, 6.48, 26.56], [-0.61, 12.26, 26.75], [-5.5, 10.12, 27.62], [-4.32, 12.45, 27.94], [-1.84, 13.48, 28.36], [2.01, 4.71, 29.3], [-3.4, 10.09, 28.73], [-6.05, 8.15, 30.49], [-5.41, 10.83, 30.12], [4.02, 4.95, 30.47], [-1.46, 11.03, 30.74], [-3.76, 10.19, 32.16], [2.26, 2.46, 32.84], [3.6, 4.12, 34.39], [-0.48, 14.84, 32.95], [-1.13, 7.71, 32.72], [-6.31, 8.81, 34.4], [-3.53, 4.09, 7.01], [-1.57, 2.85, 7.05], [0.94, 10.22, 9.09], [3.85, 8.83, 8.93], [4.74, 11.03, 9.05], [2.28, 12.03, 9.77], [-0.95, 2.11, 10.33], [-6.58, 7.34, 11.26], [2.55, 9.83, 11.24], [4.83, 11.29, 11.6], [0.44, 10.75, 12.53], [-4.59, 7.69, 12.4], [-1.1, 7.56, 13.18], [1.4, 8.52, 13.59], [2.48, 10.86, 13.72], [5.93, 8.78, 14.82], [1.23, 14.57, 15.01], [-3.1, 5.22, 15.04], [-1.07, 4.11, 15.13], [-1.02, 6.67, 15.78], [0.13, 9.1, 15.9], [-5.6, 8.11, 15.92], [2.08, 11.57, 17.32], [4.54, 10.59, 17.34], [-2.18, 4.63, 17.46], [-2.13, 7.2, 18.1], [-0.42, 14.46, 18.19], [-4.75, 5.12, 18.22], [-0.92, 2.52, 18.41], [2.28, 8.7, 19.58], [3.26, 11.15, 19.63], [-2.11, 3.76, 20.05], [1.07, 12.06, 20.78], [4.24, 8.98, 20.79], [-0.12, 0.53, 21.52], [2.05, 9.89, 21.94], [3.03, 12.34, 21.99], [-1.31, 1.77, 23.16], [-6.01, 7.55, 23.35], [-2.47, 6.58, 23.38], [-0.43, 5.47, 23.47], [-0.38, 8.04, 24.11], [0.77, 10.46, 24.23], [3.24, 9.48, 24.25], [2.71, 12.93, 25.65], [-2.7, 3.57, 25.67], [-1.54, 5.99, 25.79], [6.71, 8.56, 26.44], [0.21, 15.83, 26.53], [-4.12, 6.48, 26.56], [-0.28, 3.88, 26.75], [3.22, 10.08, 28.13], [-3.87, 4.2, 27.99], [-1.4, 5.17, 28.4], [1.76, 13.34, 29.15], [5.12, 10.56, 29.34], [0.5, 10.48, 29.45], [2.88, 11.4, 30.44], [-4.09, 5.54, 30.23], [0.81, 1.43, 30.85], [2.59, 8.76, 31.38], [0.4, 9.78, 31.95], [1.35, 12.03, 32.67], [-3.15, 3.53, 32.73], [0.18, 3.92, 32.79], [4.55, 7.54, 33.59], [-4.62, 7.43, 46.75], [-7.05, 8.25, 46.31], [-5.75, 7.79, 44.41], [-3.4, 7.01, 44.43], [2.17, 2.38, 44.5], [-4.17, 8.75, 42.9], [-4.97, 6.05, 42.9], [-7.07, 8.25, 42.1], [-2.56, 9.49, 41.23], [-5.15, 10.34, 41.24], [-4.57, 7.4, 40.36], [0.48, 15.32, 39.49], [-6.7, 9.54, 39.46], [-3.7, 9.87, 38.49], [-5.84, 7.81, 37.88], [-3.33, 7.01, 37.73], [2.13, 2.51, 36.57], [-4.47, 8.4, 36.04], [-4.66, 6.06, 35.93], [-4.25, 10.11, 34.43], [-4.34, 7.19, 32.93], [0.37, 5.76, 46.75], [-2.07, 6.57, 46.31], [-0.76, 6.11, 44.41], [1.59, 5.34, 44.43], [-1.37, 9.08, 44.5], [0.82, 7.08, 42.9], [0.02, 4.37, 42.9], [-2.08, 6.57, 42.1], [2.43, 7.81, 41.23], [-0.16, 8.67, 41.24], [0.42, 5.73, 40.36], [-2.49, 5.3, 39.45], [-1.73, 7.88, 39.46], [1.08, 8.25, 38.38], [-1.06, 6.28, 37.78], [1.84, 5.18, 38.0], [-1.76, 8.62, 35.89], [1.14, 7.46, 35.7], [0.39, 5.42, 36.3], [0.19, 9.01, 34.22], [1.64, 6.43, 33.1], [1.81, 10.78, 46.75], [-0.62, 11.6, 46.31], [0.68, 11.14, 44.41], [3.03, 10.36, 44.43], [0.07, 14.11, 44.5], [2.26, 12.1, 42.9], [1.46, 9.4, 42.9], [-0.63, 11.6, 42.1], [-4.0, 4.46, 41.23], [1.29, 13.69, 41.24], [1.86, 10.75, 40.36], [-0.95, 10.28, 39.49], [-0.24, 12.86, 39.5], [2.64, 13.23, 38.45], [0.54, 11.29, 37.81], [3.08, 10.34, 37.71], [0.46, 14.68, 35.88], [2.22, 12.09, 36.18], [1.21, 9.85, 36.14], [3.01, 12.96, 34.1], [3.07, 10.02, 34.31], [6.8, 9.11, 46.75], [4.36, 9.92, 46.31], [5.67, 9.46, 44.41], [0.14, 0.31, 44.43], [-2.82, 4.06, 44.5], [-0.62, 2.05, 42.9], [6.45, 7.73, 42.9], [4.35, 9.92, 42.1], [0.99, 2.79, 41.23], [-1.6, 3.64, 41.24], [6.85, 9.08, 40.36], [3.93, 8.61, 39.43], [4.67, 11.18, 39.44], [-0.57, 3.28, 38.44], [5.34, 9.52, 37.73], [-8.22, 8.65, 37.81], [-2.5, 4.45, 35.73], [-0.82, 1.77, 36.23], [6.42, 7.87, 36.33], [0.05, 3.58, 35.02], [-0.84, 0.94, 33.56], [-3.17, 12.46, 46.75], [2.92, 4.9, 46.31], [-4.31, 12.82, 44.41], [-1.96, 12.04, 44.43], [3.61, 7.41, 44.5], [-2.72, 13.78, 42.9], [-3.53, 11.08, 42.9], [2.91, 4.89, 42.1], [-1.11, 14.52, 41.23], [4.83, 6.99, 41.24], [-3.13, 12.43, 40.36], [2.54, 3.51, 39.51], [3.33, 6.21, 39.51], [-2.18, 14.91, 38.6], [-4.29, 12.82, 37.99], [-1.74, 11.86, 37.82], [3.67, 6.61, 36.32], [-2.43, 13.6, 36.41], [-3.43, 11.48, 36.16], [-2.19, 14.84, 34.48], [-1.81, 12.17, 33.76]], "relaxed_positions_A": [[-3.86, 12.46, 7.01], [-1.9, 11.23, 7.05], [1.27, 1.84, 9.09], [-4.36, 8.83, 8.93], [-3.46, 11.03, 9.05], [2.61, 3.65, 9.77], [-1.27, 10.49, 10.33], [1.62, 7.34, 11.26], [-5.66, 9.83, 11.24], [-3.37, 11.29, 11.6], [0.77, 2.37, 12.53], [3.61, 7.69, 12.4], [7.1, 7.56, 13.18], [-6.81, 8.52, 13.59], [-5.72, 10.86, 13.72], [-2.28, 8.78, 14.82], [1.56, 6.19, 15.01], [-3.43, 13.6, 15.04], [-1.4, 12.49, 15.13], [-1.35, 15.05, 15.78], [0.46, 0.72, 15.9], [2.6, 8.11, 15.92], [2.4, 3.19, 17.32], [-3.66, 10.59, 17.34], [-2.51, 13.01, 17.46], [6.08, 7.2, 18.1], [-0.09, 6.08, 18.19], [3.45, 5.12, 18.22], [-1.25, 10.9, 18.41], [-5.92, 8.7, 19.58], [-4.94, 11.15, 19.63], [-2.44, 12.14, 20.05], [1.4, 3.68, 20.78], [-3.96, 8.98, 20.79], [-0.45, 8.9, 21.52], [-6.15, 9.89, 21.94], [3.36, 3.96, 21.99], [-1.64, 10.15, 23.16], [2.19, 7.55, 23.35], [5.73, 6.58, 23.38], [-0.76, 13.85, 23.47], [-0.71, 16.41, 24.11], [1.1, 2.08, 24.23], [-4.97, 9.48, 24.25], [3.04, 4.55, 25.65], [-3.02, 11.95, 25.67], [-1.87, 14.37, 25.79], [-1.49, 8.56, 26.44], [0.54, 7.45, 26.53], [4.09, 6.48, 26.56], [-0.61, 12.26, 26.75], [-5.53, 10.12, 27.62], [-4.35, 12.44, 27.95], [-1.85, 13.48, 28.37], [1.97, 4.71, 29.3], [-3.44, 10.08, 28.74], [-6.19, 8.1, 30.47], [-5.47, 10.8, 30.17], [3.98, 4.95, 30.47], [-1.54, 11.07, 30.79], [-3.81, 10.2, 32.16], [2.23, 2.58, 32.85], [3.59, 4.22, 34.41], [-0.67, 14.83, 32.9], [-1.12, 7.71, 32.72], [-6.37, 8.84, 34.28], [-3.53, 4.09, 7.01], [-1.57, 2.85, 7.05], [0.94, 10.22, 9.09], [3.85, 8.83, 8.93], [4.74, 11.03, 9.05], [2.28, 12.03, 9.77], [-0.95, 2.11, 10.33], [-6.58, 7.34, 11.26], [2.55, 9.83, 11.24], [4.83, 11.29, 11.6], [0.44, 10.75, 12.53], [-4.59, 7.69, 12.4], [-1.1, 7.56, 13.18], [1.4, 8.52, 13.59], [2.48, 10.86, 13.72], [5.93, 8.78, 14.82], [1.23, 14.57, 15.01], [-3.1, 5.22, 15.04], [-1.07, 4.11, 15.13], [-1.02, 6.67, 15.78], [0.13, 9.1, 15.9], [-5.6, 8.11, 15.92], [2.08, 11.57, 17.32], [4.54, 10.59, 17.34], [-2.18, 4.63, 17.46], [-2.13, 7.2, 18.1], [-0.42, 14.46, 18.19], [-4.75, 5.12, 18.22], [-0.92, 2.52, 18.41], [2.28, 8.7, 19.58], [3.26, 11.15, 19.63], [-2.11, 3.76, 20.05], [1.07, 12.06, 20.78], [4.24, 8.98, 20.79], [-0.12, 0.53, 21.52], [2.05, 9.89, 21.94], [3.03, 12.34, 21.99], [-1.31, 1.77, 23.16], [-6.01, 7.55, 23.35], [-2.47, 6.58, 23.38], [-0.43, 5.47, 23.47], [-0.38, 8.04, 24.11], [0.77, 10.46, 24.23], [3.24, 9.48, 24.25], [2.71, 12.93, 25.65], [-2.7, 3.57, 25.67], [-1.54, 5.99, 25.79], [6.71, 8.56, 26.44], [0.21, 15.83, 26.53], [-4.12, 6.48, 26.56], [-0.28, 3.88, 26.75], [3.16, 10.1, 28.11], [-3.9, 4.18, 27.98], [-1.42, 5.18, 28.39], [1.75, 13.37, 29.13], [5.09, 10.52, 29.32], [0.44, 10.47, 29.45], [2.85, 11.38, 30.43], [-4.11, 5.5, 30.24], [0.77, 1.45, 30.9], [2.55, 8.79, 31.34], [0.36, 9.83, 31.94], [1.32, 12.07, 32.63], [-3.18, 3.48, 32.68], [0.12, 4.01, 32.71], [4.51, 7.59, 33.54], [-4.61, 7.4, 46.76], [-7.04, 8.21, 46.31], [-5.74, 7.75, 44.42], [-3.39, 6.98, 44.44], [2.18, 2.35, 44.51], [-4.16, 8.72, 42.91], [-4.96, 6.02, 42.91], [-7.05, 8.21, 42.11], [-2.55, 9.45, 41.24], [-5.13, 10.31, 41.24], [-4.56, 7.37, 40.36], [0.51, 15.31, 39.48], [-6.69, 9.5, 39.45], [-3.71, 9.84, 38.53], [-5.82, 7.79, 37.82], [-3.33, 6.95, 37.73], [2.16, 2.46, 36.54], [-4.38, 8.45, 36.04], [-4.72, 6.12, 35.89], [-4.3, 10.16, 34.42], [-4.32, 7.26, 32.87], [0.38, 5.72, 46.76], [-2.05, 6.54, 46.31], [-0.75, 6.08, 44.42], [1.6, 5.3, 44.44], [-1.36, 9.05, 44.51], [0.83, 7.04, 42.91], [0.03, 4.34, 42.91], [-2.07, 6.54, 42.11], [2.44, 7.78, 41.24], [-0.15, 8.63, 41.24], [0.43, 5.69, 40.36], [-2.48, 5.26, 39.44], [-1.71, 7.84, 39.44], [1.06, 8.22, 38.37], [-1.07, 6.22, 37.75], [1.86, 5.12, 37.96], [-1.74, 8.6, 35.89], [1.07, 7.51, 35.61], [0.44, 5.43, 36.24], [0.13, 9.14, 34.19], [1.66, 6.45, 33.07], [1.83, 10.75, 46.76], [-0.61, 11.56, 46.31], [0.69, 11.1, 44.42], [3.04, 10.33, 44.44], [0.08, 14.08, 44.51], [2.28, 12.07, 42.91], [1.47, 9.37, 42.91], [-0.62, 11.56, 42.11], [-3.99, 4.43, 41.24], [1.3, 13.66, 41.24], [1.87, 10.72, 40.36], [-0.93, 10.23, 39.48], [-0.23, 12.84, 39.51], [2.62, 13.21, 38.43], [0.58, 11.28, 37.82], [3.06, 10.3, 37.7], [0.45, 14.71, 35.74], [2.18, 12.15, 36.13], [1.2, 9.89, 36.1], [3.03, 13.0, 34.04], [3.01, 10.04, 34.29], [6.81, 9.07, 46.76], [4.38, 9.89, 46.31], [5.68, 9.43, 44.42], [0.16, 0.27, 44.44], [-2.81, 4.02, 44.51], [-0.61, 2.01, 42.91], [6.46, 7.69, 42.91], [4.37, 9.89, 42.11], [1.0, 2.75, 41.24], [-1.59, 3.61, 41.24], [6.86, 9.04, 40.36], [3.95, 8.58, 39.42], [4.67, 11.16, 39.43], [-0.52, 3.27, 38.44], [5.32, 9.53, 37.71], [-8.17, 8.62, 37.78], [-2.52, 4.42, 35.72], [-0.82, 1.78, 36.24], [6.43, 7.91, 36.34], [0.06, 3.57, 34.95], [-0.91, 0.97, 33.51], [-3.16, 12.42, 46.76], [2.93, 4.86, 46.31], [-4.29, 12.78, 44.42], [-1.94, 12.0, 44.44], [3.63, 7.37, 44.51], [-2.71, 13.74, 42.91], [-3.52, 11.04, 42.91], [2.92, 4.86, 42.11], [-1.1, 14.48, 41.24], [4.84, 6.96, 41.24], [-3.12, 12.39, 40.36], [2.56, 3.48, 39.51], [3.32, 6.19, 39.49], [-2.15, 14.84, 38.57], [-4.31, 12.79, 37.95], [-1.71, 11.84, 37.84], [3.66, 6.84, 36.38], [-2.54, 13.52, 36.4], [-3.4, 11.33, 36.23], [-2.28, 14.86, 34.56], [-1.78, 12.06, 33.8]], "largest_force_eV_per_A": 0.058}, "notes_on_the_results": {"warnings": ["The slab of Nb₂Se₉ carries a field, by which its levels are put 0.52 eV lower at the interface than in its middle. The values are less sure for that.", "Alone, the slab of Nb₂Se₉ has states deep in its gap, as a face that isn't fully reconstructed does. Its bare levels, the dipole and the work may therefore be far from a real surface's, and so may the line-up where the crystals hardly bond.", "The joined cell has rearranged, moving an atom of Se in Nb₂Se₉ by 5.4 Å and an atom of Ni in LaNi₂ by 1.8 Å, and another search could end elsewhere.", "The crystals have begun to react or mix, and the values include that. These atoms have lost at least half of their shortest bonds to their own crystal, and are bonded to the other: 7 Se of Nb₂Se₉ (from Se to Ni) and 1 Se of Nb₂Se₉ (from Se to La).", "Alone, the slab of Nb₂Se₉ has rearranged, moving an atom of Se by 1.3 Å. Its bare levels are that slab's, and the work is measured against it.", "Alone, the slab of LaNi₂ has rearranged, moving an atom of Ni by 2.8 Å. Its bare levels are that slab's, and the work is measured against it.", "In the joined cell, through much of the slab of LaNi₂, some distances between neighbours have changed by about 0.4 Å beyond any strain, so it may no longer have the structure that is named."]}, "run_times": ["structure search with the learned potential PET-MAD and D3 (237 atoms): 985 s on 16 vCPUs (AMD EPYC).", "r²SCAN+rVV10 potentials and edges of a bulk crystal in our DFT code (22 atoms): 24 s on 16 vCPUs (AMD EPYC).", "HSE06 band edges of a bulk crystal in our DFT code (22 atoms): 25 s on 60 vCPUs (AMD EPYC).", "r²SCAN+rVV10 relaxation of a slab in our DFT code, 2 runs (237 atoms): 2,379 to 2,794 s each on 60 vCPUs (AMD EPYC, Intel Xeon).", "r²SCAN+rVV10 single point of a slab in our DFT code, 2 runs (237 atoms): 769 to 1,249 s each on 60 vCPUs (Intel Xeon).", "r²SCAN+rVV10 relaxation of a slab in our DFT code, 2 runs (105 to 132 atoms): 444 to 956 s each on 16 vCPUs (Intel Xeon).", "r²SCAN+rVV10 single point of a slab in our DFT code, 2 runs (105 to 132 atoms): 312 to 325 s each on 16 vCPUs (Intel Xeon).", "r²SCAN+rVV10 relaxation of a slab in our DFT code (105 atoms): 2,777 s on 16 vCPUs (Intel Xeon).", "r²SCAN+rVV10 single point of a slab in our DFT code (105 atoms): 2,551 s on 16 vCPUs (Intel Xeon)."]}